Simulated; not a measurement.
{"property": "how strain changes a point defect's energies", "host": "rutile SnO2", "formula": "SnO2", "defect": "Bi on a site of Sn", "symbol": "Bi_Sn", "method": "Plane-wave PAW DFT, in a supercell of 120 sites with one k-point away from Γ, Gaussian smearing of 0.01 eV and no symmetry, at 0 K and without vibrations, dispersion or spin–orbit coupling. Each charge starts from its own lowest site, structure and spin, which a search of many sites, rebonded shapes and random moves had found in r²SCAN and HSE06, without strain. HSE06 relaxed the atoms to 0.005 eV/Å without strain, and to 0.01 at each strain of the series. DD-r²SCAN and r²SCAN each moved the atoms again, without strain. Each method has its own lattice and elastic constants, and its cutoff's middle is 510 eV in HSE06, 570 eV in DD-r²SCAN and 570 eV in r²SCAN. DD-r²SCAN is a dielectric-dependent global hybrid on r²SCAN, whose 24.3% of exact exchange is the inverse of r²SCAN's optical permittivity. G₀W₀ gives only the slope of the host's gap, on r²SCAN's orbitals and lattice and among 4×4×4 k-points, and warned that its gap or screening isn't converged. Each relaxed cell was searched for lower electronic states, with an open shell's net spin held. A strained one starts from the unstrained structure and magnetic order, so another form may come lower under strain. Dipoles come from the stress less the perfect supercell's, averaged over the defect's own symmetry. Charged formation energies have Kumagai and Oba's correction, with r²SCAN's static permittivity and its slope in the strain. Their dipoles take the band edge's own slope, in place of the program's estimated offset.", "known_error": "Against measurements, and as a share of their mean size, HSE06 missed the volumes of 12 dopants in Si, Ge, GaAs and diamond by 20% on average, the pressure shifts of 16 levels in Si, Ge, GaAs and InP by 19%, and the traceless dipoles of 6 defects in Si and diamond by 26%, with every clear sign right. Most of those levels' shifts are largely the band's own. No other host was checked, and so no oxide or nitride.", "definitions": "Strain and stress are positive in tension. The conventional cell's a lies along x and its b in the plane of x and y, and tensors are listed as xx, yy, zz, yz, xz and xy. The elastic dipole is minus the formation energy's slope in the strain, with the atoms' chemical potentials fixed. The relaxation volume is that energy's slope in the pressure, where 1 Å³ is 6.24 meV/GPa. It's the crystal's change of volume at a fixed number of sites. An atom's listed neighbours are only its nearest, and may leave out bonds that are over about a tenth longer. A charged defect's values depend on where its electrons go, and have the Fermi level tied to the valence band's top unless they name the conduction band. Where a strain splits either edge, dipoles and slopes take its mean, while the series takes the highest valence state and the lowest conduction one. Under biaxial strain the crystal is a film on the named plane with a free face, and under uniaxial stress a bar along the named direction with free sides, both by linear elasticity. The values hold only for the printed form and its copies under the host's symmetry. Any form on an unlike site or along an unlike bond wasn't strained, though it can lie close in energy and have slopes of the other sign.", "notes": ["All the methods share a supercell and k-point that needn't have the host's symmetry. Where an unpaired electron has nearly equal orbitals to choose from, that can pick one or turn the dipole."], "host_crystal": {"space_group": "P4_2/mnm", "a_b_c_Å": {"HSE06": [4.755, 4.755, 3.188], "DD-r²SCAN": [4.721, 4.721, 3.172], "r²SCAN": [4.76, 4.76, 3.201]}, "volume_per_atom_Å3": {"HSE06": 12.01, "DD-r²SCAN": 11.78, "r²SCAN": 12.08}, "bulk_modulus_GPa": {"HSE06": 206, "DD-r²SCAN": 227, "r²SCAN": 203}, "elastic_constants_in_HSE06_GPa": {"C11": 259, "C12": 173, "C13": 155, "C33": 454, "C44": 101, "C66": 206}, "band_gap_eV": {"HSE06": 2.94, "DD-r²SCAN": 4.32, "r²SCAN": 1.78}, "gap_under_pressure_meV_per_GPa": {"HSE06": 55.0, "DD-r²SCAN": 53.7, "r²SCAN": 53.5, "G₀W₀": 69.0}, "dipole_to_add_per_unit_charge_for_the_conduction_band_in_HSE06_eV": [10.5, 10.5, 15.2, 0.0, 0.0, 0.0]}, "states": [{"charge": 1, "net_spin_μB": 0, "structure_in_HSE06": {"point_group_within_0.1_Å": "mmm", "in_words": "One Bi has 6 O at 2.07 to 2.08 Å, and lies on a site of Sn, which in the perfect crystal has 6 neighbours at a mean 2.06 Å.", "nearest_atoms_Å": ["Bi 0.00 0.00 0.00", "O -1.46 -1.47 0.00", "O 1.46 1.47 0.00", "O 0.93 -0.93 -1.61", "O -0.93 0.93 1.61", "O 0.93 -0.93 1.61", "O -0.93 0.93 -1.61"]}, "Bader_charges_and_volumes_in_HSE06": "Bi +2.76 e and 12.0 Å³; the perfect host's O -1.32 e and 13.1 Å³; the perfect host's Sn +2.64 e and 9.8 Å³", "elastic_dipole_eV": {"HSE06": [3.2, 3.2, 5.7, 0.0, 0.0, -1.9], "DD-r²SCAN": [3.1, 3.1, 5.9, 0.0, 0.0, -1.8], "r²SCAN": [3.6, 3.6, 6.5, 0.0, 0.0, -1.7]}, "relaxation_volume_Å3": {"HSE06": 2.8, "DD-r²SCAN": 2.6, "r²SCAN": 3.3}, "relaxation_volume_with_the_Fermi_level_at_the_conduction_band_Å3": {"HSE06": 11.6, "DD-r²SCAN": 11.2, "r²SCAN": 11.8}, "slopes_of_the_formation_energy": {"meV_per_%_of_biaxial_strain": {"(0 0 1)": {"HSE06": -24, "DD-r²SCAN": -21, "r²SCAN": -27}}, "meV_per_%_of_strain_under_uniaxial_stress": {"[1 0 0]": {"HSE06": -5, "DD-r²SCAN": -4, "r²SCAN": -5}}}}, {"charge": 0, "net_spin_μB": 1, "structure_in_HSE06": {"point_group_within_0.04_Å": "mmm", "in_words": "One Bi has 6 O at 2.16 to 2.18 Å, and lies on a site of Sn, which in the perfect crystal has 6 neighbours at a mean 2.06 Å. The largest moments, in μB, are 0.21 on Bi, 0.11 on O, 0.11 on O and 0.11 on O.", "nearest_atoms_Å": ["Bi 0.00 0.00 0.00", "O -1.53 1.53 0.00", "O 1.53 -1.53 0.00", "O -0.95 -0.96 -1.71", "O 0.96 0.96 -1.71", "O -0.95 -0.96 1.71", "O 0.95 0.96 1.71"]}, "Bader_charges_and_volumes_in_HSE06": "Bi +2.39 e and 13.9 Å³", "elastic_dipole_eV": {"HSE06": [10.8, 10.8, 15.2, 0.0, 0.0, -1.0], "DD-r²SCAN": [11.5, 11.5, 16.0, 0.0, 0.0, -1.1], "r²SCAN": [11.0, 11.0, 15.5, 0.0, 0.0, -0.9]}, "relaxation_volume_Å3": {"HSE06": 9.0, "DD-r²SCAN": 8.7, "r²SCAN": 9.3}, "slopes_of_the_formation_energy": {"meV_per_%_of_biaxial_strain": {"(0 0 1)": {"HSE06": -112, "DD-r²SCAN": -120, "r²SCAN": -112}}, "meV_per_%_of_strain_under_uniaxial_stress": {"[1 0 0]": {"HSE06": -23, "DD-r²SCAN": -24, "r²SCAN": -22}}}}, {"charge": -1, "net_spin_μB": 0, "structure_in_HSE06": {"point_group_within_0.1_Å": "mmm", "in_words": "One Bi has 6 O at 2.23 to 2.27 Å, and lies on a site of Sn, which in the perfect crystal has 6 neighbours at a mean 2.06 Å.", "nearest_atoms_Å": ["Bi 0.00 0.00 0.00", "O -1.57 1.58 0.00", "O 1.57 -1.58 0.00", "O -0.98 -0.98 -1.79", "O 0.98 0.98 -1.79", "O -0.98 -0.98 1.79", "O 0.98 0.98 1.79"]}, "Bader_charges_and_volumes_in_HSE06": "Bi +2.12 e and 15.6 Å³", "elastic_dipole_eV": {"HSE06": [18.6, 18.6, 25.0, 0.0, 0.0, -3.9], "DD-r²SCAN": [20.2, 20.2, 26.4, 0.0, 0.0, -4.2], "r²SCAN": [18.5, 18.5, 24.8, 0.0, 0.0, -3.6]}, "relaxation_volume_Å3": {"HSE06": 15.3, "DD-r²SCAN": 15.0, "r²SCAN": 15.5}, "relaxation_volume_with_the_Fermi_level_at_the_conduction_band_Å3": {"HSE06": 6.5, "DD-r²SCAN": 6.4, "r²SCAN": 6.9}, "slopes_of_the_formation_energy": {"meV_per_%_of_biaxial_strain": {"(0 0 1)": {"HSE06": -202, "DD-r²SCAN": -220, "r²SCAN": -197}}, "meV_per_%_of_strain_under_uniaxial_stress": {"[1 0 0]": {"HSE06": -42, "DD-r²SCAN": -44, "r²SCAN": -39}}}}], "levels": [{"transition": "(+1/0)", "above_the_valence_band_eV": {"HSE06": 2.43, "DD-r²SCAN": 3.16, "r²SCAN": 1.48}, "growth_of_its_distance_from_the_valence_band_meV_per_GPa": {"HSE06": 39, "DD-r²SCAN": 38, "r²SCAN": 38}, "growth_of_its_distance_from_the_conduction_band_meV_per_GPa": {"HSE06": 16, "DD-r²SCAN": 15, "r²SCAN": 16}}, {"transition": "(0/-1)", "above_the_valence_band_eV": {"HSE06": 2.55, "DD-r²SCAN": 3.28, "r²SCAN": 1.72}, "growth_of_its_distance_from_the_valence_band_meV_per_GPa": {"HSE06": 40, "DD-r²SCAN": 39, "r²SCAN": 39}, "growth_of_its_distance_from_the_conduction_band_meV_per_GPa": {"HSE06": 15, "DD-r²SCAN": 14, "r²SCAN": 15}}], "agreement_of_the_methods": "Each of the defect's volumes and slopes has 3 methods. Of the 14 that aren't close to zero, they agree on every sign, and their range is a median 7% of the largest size. They agree on the order of the charges' volumes.", "series_in_HSE06": {"hydrostatic_pressure": {"volume_change_%": [-1.5, 0.0, 1.5], "pressure_GPa": [3.22, 0.0, -2.96], "band_gap_eV": [3.117, 2.944, 2.778], "charge_+1": {"change_in_formation_energy_meV": [55, 0, -54], "the_same_at_the_conduction_band_meV": [227, 0, -220], "mean_distance_from_Bi_to_its_6_nearest_O_Å": [2.069, 2.078, 2.087]}, "charge_0": {"change_in_formation_energy_meV": [176, 0, -170], "mean_distance_from_Bi_to_its_6_nearest_O_Å": [2.162, 2.172, 2.183]}, "charge_-1": {"change_in_formation_energy_meV": [303, 0, -292], "mean_distance_from_Bi_to_its_6_nearest_O_Å": [2.246, 2.256, 2.267]}, "(+1/0)_above_the_valence_band_eV": [2.547, 2.425, 2.31], "(0/-1)_above_the_valence_band_eV": [2.679, 2.552, 2.431]}, "biaxial_strain_on_(0 0 1)": {"strain_%": [-2.0, -1.0, 0.0, 1.0, 2.0], "stress_GPa": [-6.99, -3.38, 0.0, 3.14, 6.02], "volume_change_per_unit_strain": 1.32, "band_gap_eV": [3.184, 3.058, 2.944, 2.844, 2.76], "rise_of_the_valence_top_beyond_its_mean_slope_meV": [-8, -2, 0, -2, -9], "charge_+1": {"change_in_formation_energy_meV": [42, 23, 0, -28, -60], "the_same_at_the_conduction_band_meV": [281, 137, 0, -128, -245], "mean_distance_from_Bi_to_its_6_nearest_O_Å": [2.066, 2.072, 2.078, 2.084, 2.091]}, "charge_0": {"change_in_formation_energy_meV": [236, 115, 0, -108, -209], "mean_distance_from_Bi_to_its_6_nearest_O_Å": [2.157, 2.165, 2.172, 2.18, 2.187]}, "charge_-1": {"change_in_formation_energy_meV": [439, 212, 0, -194, -367], "mean_distance_from_Bi_to_its_6_nearest_O_Å": [2.241, 2.249, 2.256, 2.264, 2.272]}, "(+1/0)_above_the_valence_band_eV": [2.619, 2.517, 2.425, 2.344, 2.277], "(0/-1)_above_the_valence_band_eV": [2.756, 2.649, 2.552, 2.467, 2.395]}, "uniaxial_stress_along_[1 0 0]": {"strain_%": [-1.0, 0.0, 1.0], "stress_GPa": [-1.34, 0.0, 1.36], "volume_change_per_unit_strain": 0.27, "band_gap_eV": [2.968, 2.944, 2.923], "charge_+1": {"change_in_formation_energy_meV": [2, 0, -8], "the_same_at_the_conduction_band_meV": [26, 0, -29], "mean_distance_from_Bi_to_its_6_nearest_O_Å": [2.077, 2.078, 2.08]}, "charge_0": {"change_in_formation_energy_meV": [22, 0, -24], "mean_distance_from_Bi_to_its_6_nearest_O_Å": [2.171, 2.172, 2.174]}, "charge_-1": {"change_in_formation_energy_meV": [41, 0, -41], "mean_distance_from_Bi_to_its_6_nearest_O_Å": [2.255, 2.256, 2.258]}, "(+1/0)_above_the_valence_band_eV": [2.445, 2.425, 2.409], "(0/-1)_above_the_valence_band_eV": [2.572, 2.552, 2.536]}}, "run_times": ["HSE06 relaxation and search for lower states of the perfect supercell, in the DFT code (120 atoms): 27 s on one H200.", "HSE06 relaxation and search for lower states, in the DFT code, 3 runs (120 atoms): 24 to 44 s each on one H100.", "HSE06 relaxations and searches for lower states under strain of the perfect supercell, in the DFT code, 2 runs (120 atoms): 42 to 43 s each on one H200.", "HSE06 relaxations and searches for lower states under strain of the perfect supercell, in the DFT code (120 atoms): 67 s on one H100.", "HSE06 relaxations and searches for lower states under strain, in the DFT code, 3 runs (120 atoms): 123 to 140 s each on one H100.", "DD-r²SCAN relaxation and search for lower states of the perfect supercell, in the DFT code (120 atoms): 31 s on one H200.", "DD-r²SCAN relaxation and search for lower states, in the DFT code, 3 runs (120 atoms): 31 to 54 s each on one H100.", "r²SCAN relaxation and search for lower states of the perfect supercell, in the DFT code (120 atoms): 69 s on 8 vCPUs (AMD EPYC).", "r²SCAN relaxation and search for lower states, in the DFT code, 3 runs (120 atoms): 119 to 525 s each on 8 vCPUs (AMD EPYC 9755)."]}